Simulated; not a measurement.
{"formula": "La2BiInO7", "space_group": "Imma", "property": "effective masses", "method": {"name": "r²SCAN without spin–orbit coupling or phonons, as the bare bands' conductivity masses, averaged over each edge's carriers at 300 K", "program": "The DFT code and BoltzTraP2 26.3.1", "known_error": "In our tests against HSE06 with spin–orbit coupling, r²SCAN's mean masses were 8% off for the electrons of 12 semiconductors and 13% off for the holes of nine, which were mostly too light."}, "notes": ["A carrier's mass is the harmonic mean over directions.", "The distance to the next band is the least at one k-point, among the states within 0.1 eV of the edge.", "Spin–orbit coupling on its heavy atoms can change the masses markedly.", "The remaining notes are on the crystal's structure and ground state.", "The gap of an oxide of Zn, Cd, In or tetravalent Sn in r²SCAN is often half the real one."], "values": {"electron_mass_mₑ": 0.46, "electron_masses_by_direction_mₑ": {"along a": 0.42, "along c": 0.48, "along b": 0.51}, "electron_density_of_states_mass_mₑ": 0.45, "effective_density_of_conduction_states_at_300_K_per_cm3": 7.5e+18, "conduction_bottom_at": "Γ", "distance_to_the_next_conduction_band_eV": 1.61, "hole_mass_mₑ": 1.4, "hole_masses_by_direction_mₑ": {"along a": 0.7, "along b": 1.9, "along c": 3.6}, "hole_density_of_states_mass_mₑ": 1.6, "effective_density_of_valence_states_at_300_K_per_cm3": 5e+19, "valence_top_at": "Γ", "distance_to_the_next_valence_band_eV": 0.32}, "structure": {"cell": {"a": 7.649, "b": 7.818, "c": 10.889}, "sites": [["La", "4a", 0, 0, 0], ["La", "4c", 0.25, 0.25, 0.25], ["Bi", "4b", 0, 0, 0.5], ["In", "4d", 0.25, 0.25, 0.75], ["O", "4e", 0, 0.25, 0.1264], ["O", "4e", 0, 0.25, 0.4209], ["O", "4e", 0, 0.25, 0.8427], ["O", "16j", 0.2043, 0.033, 0.6255]], "relaxed_in": "r²SCAN", "starting_structure": "a guess, made by putting other elements into another crystal's structure, and relaxing or resizing it with learned potentials"}, "ground_state": {"method": "r²SCAN", "program": "dft", "energy_above_hull_meV_per_atom": 0, "magnetic_order": "none"}, "run_times": {"this_property": ["r²SCAN single point with band energies, 5 runs (22 atoms, 3×3×3 k-mesh): from 11 s (bands at 38 k-points) to 31 s (bands at 320 k-points) on 16 vCPUs (AMD EPYC), summing to 1.9 min.", "r²SCAN single point with band energies (22 atoms, 3×3×3 k-mesh, bands at 21 k-points): 17 s on 4 vCPUs (AMD EPYC).", "BoltzTraP2, band interpolation and Boltzmann transport (22 atoms, 4 bands, 317 irreducible k-points): 10 s on 4 vCPUs (AMD EPYC).", "Together these used 31 vCPU-minutes."]}}